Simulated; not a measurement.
{"property": "structure and energy of a dislocation's core", "host": "SiC", "host_structure": "zinc-blende", "dislocation": "Lomer edge dislocation", "burgers_vector": "1/2⟨110⟩, 3.08 Å long", "line": "⟨110⟩", "glide_plane": "{001}", "form": "5/7 ring (rings as seen along the line)", "series": "The Lomer edge dislocation by host and by form, and the dislocations of 3C-SiC.", "cell": "A periodic cell of 280 atoms, 6.2 Å long along the line, has two straight dislocations of opposite sign. Each lies 15 Å from the nearest other, and the cell was strained to cancel its mean stress, except along the line. The two cores are chemically unlike.", "method": "Plane-wave PAW DFT, at 0 K, with no vibrations or spin–orbit coupling. Every run has a cutoff of 330 eV (the middle of its fade, and below the program's default for many elements) and Gaussian smearing of 0.01 eV. r²SCAN relaxed the structures, at its own lattice. The values in HSE06 and a dielectric-dependent r²SCAN hybrid (15.3% exact exchange, which is 1/ε∞ in r²SCAN) are single points on those. Each supercell's energy follows the DFT code's search for lower electronic states, magnetic ones included. Forces are under 0.005 eV/Å on a 1×1×2 k-mesh that is shifted by a quarter step. The final energies and bands are on Γ-centred meshes, of 1×1×6 in r²SCAN, and 1×1×4 in HSE06 and the dielectric-dependent r²SCAN hybrid.", "search": "Classical potentials, fitted to other crystals of this sort or to this one, relaxed 2848 starts from elasticity, some after heating. DFT relaxed 3 of their low or well-known forms. The learned potential PET-MAD then relaxed 320 random leaps from the lowest, and DFT relaxed 1 of its other forms. Only neutral, stoichiometric cells of this period were tried.", "definition": "Energies are for each Å of one dislocation, as the mean of the two. The excess is over the same atoms in the perfect crystal, and depends on this cell. The core's energy is that less the array's anisotropic elastic energy, such that a lone dipole of width d along x has 2 E_core + 2 K ln(d/b). So it depends on the choice of b as the core's radius. The excess volume is the cell's over the crystal's for the same atoms, at the crystal's length along the line. Forms are compared by the core's energy, with r²SCAN's elastic energies in every method.", "known_errors": "This kind of calculation missed its check against measurements. Only 4 of 11 HSE06 level depths were within a factor of 1.5 (median error 61%), and those of partials in CdTe, ZnSe and GaN, which charge each other in these cells, were 680–850% too deep. r²SCAN matched 9 of 11 imaged forms, no better than guessing, missing AlN's edge and GaN's mixed core. Two spacings in CdTe were 1% and 11% too wide. Energies and bond lengths are unchecked. For the lowest forms of 12 partials and Lomer dislocations, a cell with 1.8 times the atoms changed the core's energy by 0.005 eV/Å (2%) on average, and the array's HSE06 gap by 0.05 eV (5%). Split and metallic cores can change several times as much. In 19 random cases, twice as many leaps from another seed found a lower form twice, by up to 0.015 eV/Å (4%), and once missed the first search's, by 0.07 eV/Å (12%). In 58 tests of r²SCAN, PBEsol and RPBE on small cells, these settings gave forces within 0.5% of those at 600 eV with the default cores.", "doubts": ["Some of these results are doubtful; see the notes after them."], "excess_energy_eV_per_ang": {"r²SCAN": 2.503, "HSE06": 2.494, "dielectric-dependent r²SCAN hybrid": 2.57}, "in_r²SCAN": {"core_energy_eV_per_ang": 0.614, "elastic_energy_eV_per_ang": 1.889, "prefactor_K_eV_per_ang": 1.234, "excess_volume_ang3_per_ang": 2.9, "crystal": {"lattice_ang": {"a": 4.356}, "stiffness_GPa": {"C11": 413, "C12": 134, "C44": 260}}}, "forms": {"energy_over_r²SCAN's_lowest_form_eV_per_ang": {"5/7 ring (rings as seen along the line)": {"r²SCAN": 0.0, "HSE06": 0.0, "dielectric-dependent r²SCAN hybrid": 0.0}}, "caution": "Some of these results are doubtful; see the notes after them.", "notes_on_the_results": {"caution": ["The forms' two cores ended from 15 to 18 Å apart along x. The elastic term makes up for that only roughly: one 60° core of Si differed by 0.06 eV/Å (18%) between 17 and 21 Å."]}}, "Kohn_Sham_levels": {"about": "In eV above the perfect crystal's valence edge, as the potential at the atoms farthest from the cores places it, and at the mesh's k-points. Each lowest_empty_level includes any fall that r²SCAN finds on a mesh with 3×3 points across the line, which catches valleys away from Γ. They include the shifts from the array's strain. Where has_gap is false, bands overlap or are partly filled. bands has up to four filled and four empty ones that reach into the gap (in a magnetic cell each is one spin's), each as its lowest and highest level, its filling, and at its end nearest mid-gap its shares within 2.3 bonds of the C core and the Si core (where an even spread gives 0.12).", "r²SCAN": {"crystal's_gap": 1.72, "highest_filled_level": 0.34, "lowest_empty_level": 1.66, "has_gap": true}, "HSE06": {"crystal's_gap": 2.23, "highest_filled_level": 0.34, "lowest_empty_level": 2.18, "has_gap": true, "bands": [[-0.16, 0.21, 1.0, 0.21, 0.04], [-0.1, 0.22, 1.0, 0.07, 0.06], [-0.1, 0.34, 1.0, 0.95, 0.0]]}, "dielectric-dependent r²SCAN hybrid": {"crystal's_gap": 2.6, "highest_filled_level": 0.35, "lowest_empty_level": 2.54, "has_gap": true}}, "structure_in_r²SCAN": {"about": "z is along the line, and y normal to {001}. The atoms nearest to a core are given as element, x, y and z in Å from its middle, and Löwdin charge in e (less the cell's mean). Atoms count as bonded within 1.2 times the crystal's bond, and like ones that share no unlike neighbour within 1.22 times their covalent radii's sum and 1.4 bonds (1.5 if both lack a neighbour). A core is named after the element of most of its oddly bonded atoms.", "cell_ang": [[15.36, -15.48, -1.54], [15.36, 15.48, 1.54], [0.0, 0.0, 6.16]], "C core": {"period_ang": 3.08, "in_6.16_ang_of_line": {"rings_of_3_4_5_or_7_atoms": {"5": 4, "7": 4}, "atoms_without_their_four_usual_neighbours": {"C bonded to 1 C and 3 Si": 4}}, "shortest_and_longest_bonds_ang": {"Si–C": [1.79, 2.07], "C–C": [1.64, 1.64]}, "least_and_greatest_bond_angle_deg": [92, 129], "least_and_greatest_Voronoi_volume_percent_over_the_crystal's": [-13.3, 19.8], "electron's_potential_energy_around_it_over_the_far_atoms'_eV": -0.05, "atoms": ["C -0.82 0.44 3.08 -0.76", "C -0.82 0.44 0.00 -0.76", "C 0.82 0.44 3.08 -0.76", "C 0.82 0.44 0.00 -0.76", "Si -1.29 1.46 1.54 1.06", "Si -1.29 1.46 4.62 1.06", "Si 1.29 1.46 4.62 1.06", "Si 1.29 1.46 1.54 1.06", "Si -1.99 -0.99 3.08 0.99", "Si -1.99 -0.99 0.00 0.99", "Si 1.99 -0.99 3.08 0.99", "Si 1.99 -0.99 0.00 0.99", "C 0.00 2.70 1.54 -1.12", "C 0.00 2.70 4.62 -1.12", "C -1.77 -2.10 4.62 -0.98", "C -1.77 -2.10 1.54 -0.98", "C 1.77 -2.10 4.62 -0.98", "C 1.77 -2.10 1.54 -0.98", "Si 0.00 -3.16 1.54 0.96", "Si 0.00 -3.16 4.62 0.96"]}, "Si core": {"period_ang": 3.08, "in_6.16_ang_of_line": {"rings_of_3_4_5_or_7_atoms": {"5": 4, "7": 4}, "atoms_without_their_four_usual_neighbours": {"Si bonded to 3 C and 1 Si": 4}}, "shortest_and_longest_bonds_ang": {"Si–C": [1.8, 2.18], "Si–Si": [2.3, 2.3]}, "least_and_greatest_bond_angle_deg": [97, 129], "least_and_greatest_Voronoi_volume_percent_over_the_crystal's": [-11.1, 32.7], "electron's_potential_energy_around_it_over_the_far_atoms'_eV": -0.01, "atoms": ["C 0.00 1.24 1.54 -0.91", "C 0.00 1.24 4.62 -0.91", "Si 1.95 0.26 1.54 0.98", "Si 1.95 0.26 4.62 0.98", "Si -1.95 0.26 4.62 0.98", "Si -1.95 0.26 1.54 0.98", "Si 0.00 2.41 0.00 0.95", "Si 0.00 2.41 3.08 0.95", "C 2.29 -0.79 3.08 -1.01", "C 2.29 -0.79 0.00 -1.01", "C -2.29 -0.79 3.08 -1.01", "C -2.29 -0.79 6.16 -1.01", "Si 1.15 -2.21 3.08 0.76", "Si 1.15 -2.21 0.00 0.76", "Si -1.15 -2.21 0.00 0.76", "Si -1.15 -2.21 3.08 0.76", "C 1.42 -3.22 4.62 -1.07", "C 1.42 -3.22 1.54 -1.07", "C -1.42 -3.22 4.62 -1.07", "C -1.42 -3.22 1.54 -1.07"]}}, "notes_on_the_results": {"doubts": ["So whatever happens over about 5 Å from a core may owe more to the cell than to a lone dislocation."]}, "run_times": ["r²SCAN relaxations of a clean dipole's atoms and cell, in the DFT code, 3 runs (280 atoms): 322 to 1,313 s each on 8 vCPUs (AMD EPYC).", "r²SCAN band edges of a clean dipole, in the DFT code, 2 runs (280 atoms): 17 to 30 s each on 16 vCPUs (AMD EPYC).", "r²SCAN band edges of a clean dipole, in the DFT code (280 atoms): 16 s on one H100.", "r²SCAN single point of a clean dipole, with a search for lower electronic states, in the DFT code (280 atoms): 184 s on 8 vCPUs (AMD EPYC).", "HSE06 single point of a clean dipole, with a search for lower electronic states, in the DFT code (280 atoms): 21 s on one H200.", "dielectric-dependent r²SCAN hybrid single point of a clean dipole, with a search for lower electronic states, in the DFT code (280 atoms): 28 s on one H200.", "a search for other forms of the cores, with the learned potential PET-MAD, 2 runs (280 atoms): 642 to 831 s each on 16 vCPUs (AMD EPYC).", "r²SCAN single point of the perfect supercell, with a search for lower electronic states, in the DFT code (280 atoms): 185 s on 8 vCPUs (AMD EPYC).", "HSE06 single point of the perfect supercell, with a search for lower electronic states, in the DFT code (280 atoms): 18 s on one H200.", "dielectric-dependent r²SCAN hybrid single point of the perfect supercell, with a search for lower electronic states, in the DFT code (280 atoms): 26 s on one H200."]}